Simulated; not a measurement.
{"material": "C2/c CaAl₄O₇(100) on Cmce Bi₂TeO₆(110)", "family": "junctions of semiconductors and insulators", "design": {"substrate": "Bi2TeO6", "film": "CaAl4O7", "fit": 1}, "method": "One abrupt interface between two stoichiometric slabs in vacuum, at 0 K, with the film strained to the substrate. Indices are on the axes of each space group's standard setting. Each crystal was relaxed beforehand in r²SCAN+rVV10 in VASP. The learned potential PET-MAD ranked its faces and endings, and with D3 chose the arrangement, and but for magnetic metals and some other magnets set the film's thinning and inner displacements and each slab's far face, which DFT holds as they are. r²SCAN+rVV10 in our DFT code (PAW, 480 eV, dipole correction) relaxed up to 6 Å on each side of the interface, and the same atoms of each slab alone, for up to three pairs of endings. The values are those of the pair with the highest work of separation less the cost of its two cuts, which is the potential's less what the bare slabs gain in DFT. Band edges are those of the unstrained bulk crystals in HSE06, plus any spin–orbit shift from r²SCAN in VASP, lined up by the atoms' potentials in each slab's middle, and followed to the interface along any field there.", "check_against_measurements": {"summary": "The valence offsets were compared with published measurements on 103 pairs, whatever face was measured, and the conduction offsets on 40, many of them derived from measured gaps. They were 0.91 and 0.93 eV off (root mean square). Half of the valence offsets were within 0.38 eV, but 19 missed by over 1 eV, and the worst by 3.9 eV. Sorted afterwards, those with a face that is said to be made neutral by a partly filled plane, or with a warning of a field, did no better than predicting no change, and those with a gap of over 6 eV were about 1.2 eV off. The work and the dipole are unchecked. About a fifth of the library was added after this comparison: most of its magnets, ordered alloys and semimetals, every crystal of over 24 atoms, and those with Pr, Nd or a noble gas.", "properties": {"valence offset": {"bar": "missed, with a mean error in a change of 0.92 eV, against a bar of 0.35 and 1.76 for predicting no change", "least_change_taken_as_resolved": "0.95 eV"}, "conduction offset": {"bar": "missed, with a mean error in a change of 0.70 eV, against a bar of 0.35 and 1.42 for predicting no change", "least_change_taken_as_resolved": "0.95 eV"}}}, "known_limit": "Our DFT code often warns that a k-mesh, which is shifted off Γ, lacks the crystal's symmetry. For 107 bulk crystals with that warning, the HSE06 gaps were within 0.1 eV of VASP's. Its effect on the slabs is untested.", "warnings": ["Nothing tests how far the two crystals would react in time, or whether this interface could be grown. Other faces, endings or oxygen contents can give very different values."], "caution": "Some of these results are doubtful; see the notes after them.", "substrate": {"formula": "Bi2TeO6", "space_group": "Cmce", "lattice_lengths_A": [5.362, 16.491, 5.373], "face": "(110)", "cells_in_the_ending": 1, "outer_planes_before_relaxing": "BiO, O at 0.6 Å, TeO₂ at 1.1 Å, O at 1.7 Å (the cut goes through a plane of BiO₂, and leaves it partly filled, with BiO)", "on_the_relaxed_bare_face": "each element's outermost atom lies at a depth of 0.0 Å for O, 1.0 Å for Bi and 1.6 Å for Te", "hse06_gap_eV": 2.97, "r2scan_rvv10_gap_without_spin_orbit_coupling_eV": 2.15, "spin_orbit_coupling_included": true, "bare_ionisation_energy_eV": 7.62, "bare_electron_affinity_eV": 4.66}, "film": {"formula": "CaAl4O7", "space_group": "C2/c", "lattice_lengths_A": [12.825, 8.862, 5.441], "face": "(100)", "cells_in_the_ending": 1, "outer_planes_before_relaxing": "CaO, Al₂O₄ at 1.4 Å, Al₂ at 2.0 Å, O₂ at 2.4 Å (the cut goes through a plane of Ca₂O₂, and leaves it partly filled, with CaO)", "on_the_relaxed_bare_face": "each element's outermost atom lies at a depth of 0.0 Å for O, 0.3 Å for Ca and 1.1 Å for Al", "note": "The lattice lengths are the unstrained crystal's, and the bare levels the strained film's.", "hse06_gap_eV": 5.88, "r2scan_rvv10_gap_without_spin_orbit_coupling_eV": 4.73, "spin_orbit_coupling_included": false, "bare_ionisation_energy_eV": 6.72, "bare_electron_affinity_eV": 0.85}, "fit": "1 cell of CaAl₄O₇(100) on 1 of Bi₂TeO₆(110), with [001] along [001], in 46.6 Å² and 144 atoms; the film is strained by −1.2% and −2.2% in the plane and +1.4% along its normal", "values": {"valence_offset_eV": -0.63, "conduction_offset_eV": 2.28, "work_of_separation_J_per_m2": 2.29, "shortest_distance_across_A": 1.77, "interface_dipole_eV": -1.53, "alignment": "straddling (type I), with the lower conduction edge in Bi₂TeO₆ and the higher valence edge in Bi₂TeO₆"}, "standard_errors": {}, "definitions": {"valence_offset_eV": "The film's valence edge less the substrate's.", "conduction_offset_eV": "The film's conduction edge less the substrate's.", "work_of_separation_J_per_m2": "The energy to part the interface into two relaxed slabs, with the film still strained.", "shortest_distance_across_A": "The shortest distance between an atom of the substrate and one of the film.", "interface_dipole_eV": "How far joining raises the film's levels against the substrate's, from where a common vacuum level puts them."}, "search": ["the learned potential PET-MAD, with D3's dispersion, relaxed 96 placings of 3 pairs of endings, and has a work of separation of 2.33 J/m² for this one", "Bi₂TeO₆ ends, before relaxing and in one cell of its face, in BiO, O at 0.6 Å, TeO₂ at 1.1 Å, O at 1.7 Å (the cut goes through a plane of BiO₂, and leaves it partly filled, with BiO)", "CaAl₄O₇ ends, before relaxing and in one cell of its face, in CaO, Al₂O₄ at 1.4 Å, Al₂ at 2.0 Å, O₂ at 2.4 Å (the cut goes through a plane of Ca₂O₂, and leaves it partly filled, with CaO)"], "other_endings": ["in the same DFT with Bi₂TeO₆ ending in Bi, O at 0.5 Å, O at 1.1 Å, TeO₂ at 1.7 Å (the cut goes through a plane of BiO₂, and leaves it partly filled, with O), which ranks 0.08 J/m² behind: valence offset −0.81 eV, conduction offset +2.11 eV, dipole −0.51 eV and work of separation 2.29 J/m², with a bare ionisation energy of 6.43 eV for Bi₂TeO₆ and Al–O nearest across (its joined cell's furthest atom, of Ca, moved 0.76 Å; less sure, for a rearranged bare slab)", "in the same DFT with Bi₂TeO₆ ending in O, Bi at 0.5 Å, O at 0.8 Å, TeO₂ at 1.4 Å (the cut goes through a plane of BiO₂, and leaves it partly filled, with O), which ranks 0.09 J/m² behind: valence offset −0.55 eV, conduction offset +2.36 eV, dipole −0.93 eV and work of separation 2.21 J/m², with a bare ionisation energy of 7.10 eV for Bi₂TeO₆ and Al–O nearest across (its joined cell's furthest atom, of O, moved 0.46 Å)"], "bonding": "shortest distance across 1.77 Å (Al–O, the film's atom first); contacts within 1.17 times their covalent radii and 0.7 Å of both atoms' shortest: Al–O 2.1 per nm² at 1.77 Å, O–Te 2.1 per nm² at 1.92 Å, Ca–O 6.4 per nm² at 2.31–2.36 Å", "structure": {"cell_A": [[5.373, 0.0, 0.0], [0.0, 8.67, 0.0], [0.0, 0.0, 53.76]], "symbols": "O Bi O O Te O O Bi O O Bi O O Te O O Bi O O Bi O O Te O O Bi O O Bi O O Te O O Bi O O Bi O O Te O O Bi O O Bi O O Te O O Bi O O Bi O O Te O O Bi O O Bi O O Te O O Bi O Ca O O O O O Al Al Al Al O O O O Al Al Al Al O O O O Ca Ca O O O O O O Al Al Al Al O O O O Al Al Al Al O O O O Ca Ca O O O O O O Al Al Al Al O O O O Al Al Al Al O O O O Ca O", "substrate_atoms": 72, "positions_from_the_learned_potential_A": [[2.07, 2.26, 7.36], [0.2, 5.5, 8.36], [2.38, 4.64, 8.71], [4.2, 7.06, 8.93], [2.68, 2.77, 8.98], [1.41, 7.13, 8.84], [3.1, 1.07, 9.69], [5.36, 0.05, 9.69], [4.46, 3.38, 9.6], [1.54, 2.81, 10.53], [2.73, 6.43, 10.45], [0.32, 5.34, 10.64], [4.08, 8.05, 11.42], [5.36, 3.63, 11.41], [1.33, 8.02, 11.4], [4.96, 1.91, 11.99], [2.76, 0.97, 12.22], [3.84, 4.43, 12.32], [1.14, 3.81, 12.93], [0.07, 7.27, 13.11], [2.29, 6.26, 13.4], [4.03, 0.21, 13.96], [2.69, 4.53, 13.97], [1.34, 0.17, 13.97], [3.08, 2.79, 14.53], [5.32, 1.83, 14.84], [4.03, 5.36, 15.11], [1.34, 4.52, 15.38], [2.63, 8.05, 15.64], [0.39, 7.09, 15.95], [4.03, 1.04, 16.51], [0.0, 5.35, 16.52], [1.34, 1.0, 16.52], [4.98, 3.62, 17.08], [2.74, 2.66, 17.39], [4.03, 6.19, 17.66], [1.34, 5.35, 17.93], [0.05, 0.21, 18.19], [2.29, 7.92, 18.5], [4.03, 1.87, 19.06], [2.69, 6.18, 19.07], [1.34, 1.83, 19.07], [3.08, 4.45, 19.63], [5.32, 3.49, 19.94], [4.03, 7.02, 20.21], [1.34, 6.18, 20.48], [2.63, 1.04, 20.74], [0.39, 0.07, 21.05], [4.03, 2.7, 21.61], [0.0, 7.01, 21.62], [1.34, 2.66, 21.62], [4.98, 5.28, 22.18], [2.78, 4.31, 22.46], [3.86, 7.77, 22.65], [1.2, 7.07, 23.2], [0.1, 1.87, 23.31], [2.3, 0.95, 23.6], [4.05, 3.56, 24.16], [2.69, 7.87, 24.2], [1.38, 3.49, 24.15], [3.05, 6.15, 24.89], [0.12, 5.16, 25.13], [4.25, 8.63, 25.09], [1.61, 8.14, 25.82], [2.79, 2.77, 25.75], [0.16, 1.85, 26.12], [4.21, 4.28, 26.75], [5.31, 0.06, 26.71], [1.59, 4.41, 26.65], [5.14, 6.88, 27.07], [3.07, 5.95, 27.54], [3.75, 0.38, 27.85], [3.29, 2.39, 46.06], [4.14, 4.52, 46.4], [1.79, 1.02, 45.27], [4.32, 0.34, 45.54], [5.0, 2.75, 44.67], [2.27, 6.9, 45.48], [0.04, 4.36, 45.11], [3.1, 5.46, 45.3], [0.2, 1.12, 44.65], [2.86, 8.37, 44.85], [1.82, 4.29, 44.64], [4.52, 5.59, 44.21], [0.38, 0.64, 42.96], [3.07, 8.43, 43.01], [1.8, 3.9, 42.76], [4.47, 5.46, 42.48], [1.93, 0.78, 42.09], [4.56, 8.45, 42.02], [2.48, 2.41, 42.19], [5.06, 6.86, 41.7], [0.23, 4.19, 42.06], [2.85, 5.08, 42.02], [1.5, 6.3, 40.55], [4.18, 3.05, 40.55], [1.5, 0.05, 40.55], [4.18, 0.63, 40.55], [0.09, 5.15, 39.1], [2.78, 4.2, 39.1], [3.16, 6.89, 39.06], [0.47, 2.46, 39.06], [3.71, 8.5, 39.07], [1.03, 0.85, 39.07], [3.86, 5.43, 38.48], [1.18, 3.92, 38.49], [5.27, 8.48, 38.16], [2.58, 0.87, 38.16], [3.97, 5.2, 36.72], [1.29, 4.15, 36.72], [0.0, 8.26, 36.39], [2.69, 1.09, 36.39], [0.16, 5.18, 35.81], [2.84, 4.17, 35.81], [0.71, 6.8, 35.82], [3.4, 2.55, 35.82], [3.77, 8.53, 35.78], [1.09, 0.82, 35.78], [5.05, 1.97, 34.33], [2.37, 7.38, 34.33], [5.05, 4.39, 34.33], [2.37, 4.96, 34.33], [3.68, 0.82, 32.92], [0.99, 8.52, 32.85], [1.35, 2.53, 32.84], [4.03, 6.81, 32.87], [1.83, 4.18, 32.85], [4.52, 5.18, 32.85], [2.09, 1.09, 32.27], [4.74, 8.26, 32.27], [3.38, 4.19, 31.93], [0.68, 5.16, 31.91], [2.26, 0.77, 30.51], [4.86, 8.47, 30.5], [3.48, 3.95, 30.17], [0.8, 5.38, 30.13], [3.76, 0.86, 29.55], [1.08, 8.39, 29.74], [4.26, 2.49, 29.69], [1.66, 6.8, 29.68], [1.87, 4.12, 29.53], [4.56, 5.15, 29.47], [0.36, 3.11, 28.1], [0.96, 0.61, 28.24]], "relaxed_positions_A": [[2.07, 2.26, 7.36], [0.2, 5.5, 8.36], [2.38, 4.64, 8.71], [4.2, 7.06, 8.93], [2.68, 2.77, 8.98], [1.41, 7.13, 8.84], [3.1, 1.07, 9.69], [5.36, 0.05, 9.69], [4.46, 3.38, 9.6], [1.54, 2.81, 10.53], [2.73, 6.43, 10.45], [0.32, 5.34, 10.64], [4.08, 8.05, 11.42], [5.36, 3.63, 11.41], [1.33, 8.02, 11.4], [4.96, 1.91, 11.99], [2.76, 0.97, 12.22], [3.84, 4.43, 12.32], [1.14, 3.81, 12.93], [0.07, 7.27, 13.11], [2.29, 6.26, 13.4], [4.03, 0.21, 13.96], [2.69, 4.53, 13.97], [1.34, 0.17, 13.97], [3.08, 2.79, 14.53], [5.32, 1.83, 14.84], [4.03, 5.36, 15.11], [1.34, 4.52, 15.38], [2.63, 8.05, 15.64], [0.39, 7.09, 15.95], [4.03, 1.04, 16.51], [0.0, 5.35, 16.52], [1.34, 1.0, 16.52], [4.98, 3.62, 17.08], [2.74, 2.66, 17.39], [4.03, 6.19, 17.66], [1.34, 5.35, 17.93], [0.05, 0.21, 18.19], [2.29, 7.92, 18.5], [4.03, 1.87, 19.06], [2.69, 6.18, 19.07], [1.34, 1.83, 19.07], [3.08, 4.45, 19.63], [5.32, 3.49, 19.94], [4.03, 7.02, 20.21], [1.34, 6.18, 20.48], [2.63, 1.04, 20.74], [0.39, 0.07, 21.05], [4.03, 2.7, 21.61], [0.0, 7.01, 21.62], [1.34, 2.66, 21.62], [4.98, 5.28, 22.18], [2.78, 4.31, 22.46], [3.86, 7.74, 22.65], [1.19, 7.09, 23.19], [0.1, 1.87, 23.31], [2.33, 0.95, 23.57], [4.05, 3.56, 24.15], [2.68, 7.88, 24.19], [1.38, 3.49, 24.15], [3.0, 6.17, 24.89], [0.14, 5.16, 25.12], [4.25, 8.6, 25.08], [1.6, 8.2, 25.79], [2.8, 2.77, 25.74], [0.11, 1.85, 26.12], [4.21, 4.29, 26.74], [5.3, 0.06, 26.7], [1.6, 4.42, 26.64], [5.16, 6.88, 27.05], [3.07, 5.96, 27.5], [3.75, 0.35, 27.84], [3.29, 2.39, 46.06], [4.14, 4.52, 46.4], [1.78, 1.02, 45.27], [4.32, 0.34, 45.53], [4.99, 2.75, 44.67], [2.26, 6.9, 45.48], [0.04, 4.36, 45.11], [3.09, 5.46, 45.3], [0.19, 1.12, 44.64], [2.86, 8.36, 44.85], [1.81, 4.29, 44.64], [4.51, 5.59, 44.21], [0.38, 0.64, 42.95], [3.06, 8.42, 43.01], [1.8, 3.9, 42.75], [4.47, 5.46, 42.47], [1.93, 0.78, 42.08], [4.56, 8.45, 42.02], [2.48, 2.41, 42.19], [5.05, 6.86, 41.7], [0.22, 4.18, 42.06], [2.85, 5.08, 42.01], [1.49, 6.3, 40.55], [4.18, 3.05, 40.55], [1.49, 0.05, 40.55], [4.18, 0.63, 40.55], [0.09, 5.15, 39.1], [2.77, 4.2, 39.1], [3.15, 6.89, 39.06], [0.47, 2.46, 39.06], [3.71, 8.5, 39.07], [1.02, 0.85, 39.06], [3.86, 5.43, 38.48], [1.17, 3.92, 38.48], [5.26, 8.48, 38.16], [2.58, 0.87, 38.16], [3.97, 5.2, 36.71], [1.28, 4.15, 36.71], [-0.0, 8.26, 36.39], [2.68, 1.09, 36.39], [0.15, 5.18, 35.81], [2.84, 4.17, 35.81], [0.7, 6.8, 35.81], [3.39, 2.55, 35.82], [3.77, 8.53, 35.77], [1.08, 0.82, 35.77], [5.05, 1.97, 34.32], [2.36, 7.38, 34.32], [5.05, 4.38, 34.32], [2.36, 4.96, 34.32], [3.67, 0.83, 32.9], [0.99, 8.51, 32.84], [1.34, 2.53, 32.84], [4.03, 6.81, 32.87], [1.83, 4.18, 32.84], [4.53, 5.18, 32.85], [2.08, 1.09, 32.26], [4.74, 8.26, 32.27], [3.38, 4.19, 31.93], [0.68, 5.15, 31.91], [2.25, 0.77, 30.5], [4.86, 8.47, 30.49], [3.49, 3.94, 30.17], [0.81, 5.38, 30.13], [3.76, 0.85, 29.54], [1.08, 8.38, 29.72], [4.25, 2.48, 29.68], [1.66, 6.8, 29.67], [1.88, 4.11, 29.53], [4.57, 5.14, 29.46], [0.36, 3.11, 28.1], [0.95, 0.6, 28.22]], "largest_force_eV_per_A": 0.024}, "notes_on_the_results": {"warnings": ["Bi₂TeO₆'s bare levels, and so the dipole, are those of its partly filled plane, and may be far from a real surface's. So may the line-up, where the crystals hardly bond.", "CaAl₄O₇'s bare levels, and so the dipole, are those of its partly filled plane, and may be far from a real surface's. So may the line-up, where the crystals hardly bond."]}, "run_times": ["structure search with the learned potential PET-MAD and D3 (144 atoms): 829 s on 16 vCPUs (AMD EPYC).", "r²SCAN+rVV10 potentials and edges of a bulk crystal in our DFT code, 2 runs (18 to 24 atoms): 5 to 8 s each on 16 vCPUs (AMD EPYC).", "HSE06 band edges of a bulk crystal in our DFT code, 2 runs (18 to 24 atoms): 12 to 26 s each on 16 vCPUs (AMD EPYC, Intel Xeon).", "r²SCAN+rVV10 relaxation of a slab in our DFT code, 7 runs (72 to 144 atoms): 62 to 267 s each on 16 vCPUs (Intel Xeon).", "r²SCAN+rVV10 single point of a slab in our DFT code, 7 runs (72 to 144 atoms): 43 to 217 s each on 16 vCPUs (Intel Xeon)."]}